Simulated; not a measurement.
{"formula": "Sr2Ni4Ga3Ge", "space_group": "P-4m2", "property": "Bader charges", "method": {"name": "r²SCAN, with Bader's analysis of the density", "program": "our DFT code", "known_error": "In our tests on over 100 crystals, our DFT code's and VASP's mean charges of an element differed by 0.01 e in the median, and by about 0.3 e at most, in perchlorates, where our DFT code's match a calculation with all the electrons."}, "notes": ["Sites are numbered by element in the order of the structure's list, and are given only where an element's atoms differ by 0.05 e or more.", "A Bader charge is not an oxidation state: in a salt it's usually smaller, and in an alloy it also counts how the atoms share the space.", "Our own script averages the atoms' charges, and gives any maximum of the density on a bond between two like atoms of a non-metal or metalloid to those atoms.", "Electrons between the atoms, as in an electride, count as an atom's unless the density has a maximum there."], "structure": {"cell": {"a": 4.248, "c": 9.71}, "sites": [["Sr", "2g", 0, 0.5, 0.2454], ["Ni", "1a", 0, 0, 0], ["Ni", "1b", 0.5, 0.5, 0], ["Ni", "2g", 0, 0.5, 0.6227], ["Ga", "1c", 0.5, 0.5, 0.5], ["Ga", "2g", 0, 0.5, 0.8824], ["Ge", "1d", 0, 0, 0.5]], "relaxed_in": "r²SCAN", "starting_structure": "a guess, made by putting other elements into a known structure and scaling its cell"}, "values": {"mean_charges_e": {"Sr": 1.36, "Ni": -0.53, "Ga": -0.09, "Ge": -0.33}, "charges_of_unlike_sites_e": {"Ni1": -0.48, "Ni2": -0.47, "Ni3": -0.59, "Ga1": 0.05, "Ga2": -0.16}, "mean_basin_volumes_Å3": {"Sr": 17.4, "Ni": 16.8, "Ga": 17.8, "Ge": 19.6}}, "ground_state": {"method": "r²SCAN", "program": "our DFT code", "energy_above_hull_meV_per_atom": 81, "magnetic_order": "none"}, "run_times": {"this_property": ["Our DFT code, r²SCAN single point with Bader charges (10 atoms, 486 k-points): 65 s on 4 vCPUs (AMD EPYC)."]}}